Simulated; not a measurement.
{"formula": "Sr3MgSiN4", "space_group": "Pnna", "property": "Bader charges", "method": {"name": "r²SCAN, with Bader's analysis of the density", "program": "our DFT code", "known_error": "In our tests on over 100 crystals, our DFT code's and VASP's mean charges of an element differed by 0.01 e in the median, and by about 0.3 e at most, in perchlorates, where our DFT code's match a calculation with all the electrons."}, "notes": ["A Bader charge is not an oxidation state: in a salt it's usually smaller, and in an alloy it also counts how the atoms share the space.", "Our own script averages the atoms' charges, and gives any maximum of the density on a bond between two like atoms of a non-metal or metalloid to those atoms.", "The remaining notes are on the crystal's structure and ground state.", "The gap in r²SCAN is typically 20 to 30% too narrow, by our tests."], "values": {"mean_charges_e": {"Sr": 1.45, "Mg": 1.66, "Si": 3.03, "N": -2.26}, "mean_basin_volumes_Å3": {"Sr": 18.1, "Mg": 5.4, "Si": 3.7, "N": 19.9}}, "structure": {"cell": {"a": 5.839, "b": 10.188, "c": 9.593}, "sites": [["Sr", "4c", 0.25, 0, 0.0898], ["Sr", "8e", 0.1113, 0.1526, 0.4082], ["Mg", "4d", 0.6587, 0.25, 0.25], ["Si", "4c", 0.25, 0, 0.7664], ["N", "8e", 0.0289, 0.0793, 0.6649], ["N", "8e", 0.1221, 0.6284, 0.6353]], "relaxed_in": "r²SCAN", "starting_structure": "a guess, made by putting other elements into another crystal's structure, and relaxing or resizing it with learned potentials"}, "ground_state": {"method": "r²SCAN", "program": "our DFT code", "energy_above_hull_meV_per_atom": 0, "magnetic_order": "none"}, "run_times": {"this_property": ["Our DFT code, r²SCAN single point with Bader charges (36 atoms, 72 k-points): 24 s on 16 vCPUs (AMD EPYC)."]}}